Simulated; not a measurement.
{"formula": "La2Ni3AlSn4", "space_group": "P-4m2", "property": "plasma frequency and Fermi velocity", "method": {"name": "r²SCAN", "program": "The DFT code and BoltzTraP2 26.3.1", "known_error": "In our tests on 28 metals, its plasma frequencies missed the measured ones by 13% in the median and were mostly too high, most of all in the magnets Fe and FeSn, at 1.7 and 2.6 times the measured."}, "notes": ["BoltzTraP2 interpolated the bands from 252 irreducible k-points. The sums over the Fermi surface are at 300 K, without spin–orbit coupling. The plasma frequency is Drude's, unscreened. All electrons are taken to have one mean free path λ, which isn't calculated. Correlations that make electrons heavier are left out."], "structure": {"cell": {"a": 4.418, "c": 10.777}, "sites": [["La", "2g", 0, 0.5, 0.2554], ["Ni", "1a", 0, 0, 0], ["Ni", "2g", 0, 0.5, 0.6227], ["Al", "1b", 0.5, 0.5, 0], ["Sn", "1c", 0.5, 0.5, 0.5], ["Sn", "1d", 0, 0, 0.5], ["Sn", "2g", 0, 0.5, 0.8569]], "relaxed_in": "r²SCAN", "starting_structure": "a guess, made by putting other elements into a known structure and scaling its cell"}, "values": {"plasma_frequency_eV": 3.95, "rms_fermi_velocity_1e5_m_per_s": 5.3, "resistivity_times_mean_free_path_1e-16_ohm_m2": 18.0, "lowest_plasma_frequency_eV": 2.43, "highest_plasma_frequency_eV": 4.52, "resistivity_times_mean_free_path_along_best_axis_1e-16_ohm_m2": 14.0, "resistivity_times_mean_free_path_along_worst_axis_1e-16_ohm_m2": 40.6}, "ground_state": {"method": "r²SCAN", "program": "dft", "energy_above_hull_meV_per_atom": 126, "magnetic_order": "none"}, "notes_on_the_results": {"notes": ["The plasma frequency is 4.52 eV in the ab plane and 2.43 along c, with a root mean square of 3.95. On their own k-mesh, these sums have 0.45 states per eV and atom at the Fermi level.", "The resistivity times λ is 14.0 × 10⁻¹⁶ Ω m² in the ab plane and 40.6 along c, with a harmonic mean of 18.0."]}, "run_times": {"this_property": ["r²SCAN single point with band energies (10 atoms, 256 k-points, bands at 50 k-points): 25 s on 4 vCPUs (AMD EPYC).", "r²SCAN single point with band energies, 4 runs (10 atoms, 256 k-points): from 12 s (bands at 105 k-points) to 38 s (bands at 320 k-points) on 16 vCPUs (AMD EPYC), summing to 1.7 min.", "BoltzTraP2, band interpolation and Boltzmann transport, 3 runs (10 atoms, 5 bands): from 4 s (50 irreducible k-points) to 5 s (252 irreducible k-points) on 4 vCPUs (AMD EPYC), summing to 14 s.", "Together these used 30 vCPU-minutes."]}}